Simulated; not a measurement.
{"formula": "YNi4In", "space_group": "Cmmm", "property": "orbital make-up of the electronic states", "method": {"name": "r²SCAN, with Löwdin's projections of the states", "program": "our DFT code", "known_error": "In our tests on 61 crystals, our DFT code and VASP agreed within 0.05 eV on a centre and 1 point on a share nine times in ten, but another choice of orbitals often changes a share by 10 to 60% of itself, and typically moves a centre by 0.1 eV, or by 0.3 for an early metal's d and 0.7 for a metal's p."}, "notes": ["Our DFT code projects the states on free atoms' orbitals, made orthogonal by Löwdin's method, and our own script averages over energy, so counts and shares are approximate.", "A shell's centre is the mean energy of the middle 80% of its filled states, over all its element's atoms, and its marks are the means around their 10% and 90% points. Its count includes its share of the bonds, so a formally empty shell has one too.", "Energies are from the Fermi level, and states are counted down to −12 eV, or −17 for Y 4d, In 5s and In 5p. A shell may have gaps between its marks, so its centre is a mean and needn't be a level. Weight in a distant band can pull a mark far out, and the centre too.", "Densities of states are of both spins, and are converged to about 5%, except beside narrow peaks and in dips. Those at the Fermi level are averaged over about 0.1 eV, so beside a steep edge they take in its tail.", "The rest of the states lies in shells that aren't named, such as most elements' outer s, or in no orbital, as between the atoms. Most metals' empty p shells aren't projected on, so their neighbours' counts and shares take in part of that weight.", "The d shell of Y is wide enough to take in part of the neighbours' states, so its weight in the filled states and at the Fermi level can be too high.", "These states are calculated without spin–orbit coupling, which would split In 5p."], "structure": {"cell": {"a": 4.957, "b": 8.932, "c": 4.066}, "sites": [["Y", "2a", 0, 0, 0], ["Ni", "4f", 0.25, 0.25, 0.5], ["Ni", "4i", 0, 0.3105, 0], ["In", "2c", 0.5, 0, 0.5]], "relaxed_in": "r²SCAN", "starting_structure": "a guess, made by putting other elements into a known structure and scaling its cell"}, "values": {"filled_shells": {"Y 4d": {"electrons_per_atom": 2.2, "centre_eV": -2.65, "lower_mark_eV": -5.8, "upper_mark_eV": -0.6}, "Ni 3d": {"electrons_per_atom": 8.9, "centre_eV": -1.81, "lower_mark_eV": -3.3, "upper_mark_eV": -0.7}, "In 5s": {"electrons_per_atom": 1.2, "centre_eV": -6.76, "lower_mark_eV": -8.4, "upper_mark_eV": -2.9}, "In 5p": {"electrons_per_atom": 2.5, "centre_eV": -3.42, "lower_mark_eV": -5.8, "upper_mark_eV": -1.1}}, "states_at_the_fermi_level_per_eV_per_atom": 0.63, "mean_states_per_eV_per_atom_in_ranges_from_the_fermi_level": {"−1.5 to 0 eV": 1.8, "−0.3 to 0 eV": 0.72, "0 to 0.3 eV": 0.69, "0 to 1.5 eV": 0.62}, "shares_at_the_fermi_level_percent": {"Ni 3d": 67, "Y 4d": 12, "In 5p": 8, "In 5s": 2, "the rest": 12}, "states_at_the_fermi_level_per_eV_per_atom_of_its_element": {"Y 4d": 0.46, "Ni 3d": 0.63, "In 5s": 0.066, "In 5p": 0.29}}, "ground_state": {"method": "r²SCAN", "program": "our DFT code", "energy_above_hull_meV_per_atom": 54, "magnetic_order": "none"}, "notes_on_the_results": {"notes": ["Within 1.5 eV of the Fermi level the density of states, per eV and atom and averaged over about 0.1 eV, is highest (3.94) at −0.95 eV. It stays above half of that from −1.18 to −0.68 eV. Within 1.5 eV of the Fermi level it is lowest (0.38) at the upper end of that range.", "The remaining notes are on the crystal's structure and ground state.", "The crystal lies 54 meV per atom above another structure of this formula, one built by analogy with a form of HoNi₄In, in space group F-43m."]}, "run_times": {"this_property": ["Our DFT code, r²SCAN single point with density of states (6 atoms, 576 k-points, 3,600-point k-mesh for the density of states): 32 s on 16 vCPUs (Intel Xeon)."]}}